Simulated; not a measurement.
{"material": "P6₃/mmc Ti₂AlC(0001) on C2/c YNbO₄(010)", "family": "metals on semiconductors and insulators", "design": {"substrate": "YNbO4", "film": "Ti2AlC", "fit": 1}, "method": "One abrupt interface between two stoichiometric slabs in vacuum, at 0 K, with the film strained to the substrate. Indices are on the axes of each space group's standard setting. Each crystal was relaxed beforehand in r²SCAN+rVV10 in VASP. The learned potential PET-MAD ranked its faces and endings, and with D3 chose the arrangement, and but for magnetic metals and some other magnets set the film's thinning and inner displacements and each slab's far face, which DFT holds as they are. r²SCAN+rVV10 in our DFT code (PAW, 480 eV, dipole correction) relaxed up to 6 Å on each side of the interface, and the same atoms of each slab alone, for up to three pairs of endings. The values are those of the pair with the highest work of separation less the cost of its two cuts, which is the potential's less what the bare slabs gain in DFT. Band edges are those of the unstrained bulk crystals in HSE06, plus any spin–orbit shift from r²SCAN in VASP, lined up by the atoms' potentials in each slab's middle, and followed to the interface along any field there.", "check_against_measurements": {"summary": "The barriers were compared with published measurements on 249 pairs, whatever face was measured and with a pair's two barriers related by its measured gap, and were 0.45 eV off for electrons and 0.53 for holes (root mean square), with the largest misses on wide gaps. Their differences between two substrates under one metal beat predicting none, though for electrons only narrowly without the gaps of over 5 eV, but those between two metals on one substrate didn't: they were 0.44 eV off against 0.38, though 70% of those measured at 0.2 eV or more had the right sign. The works were compared with those of 62 pairs, mostly from liquid drops on ceramics or glass and then raised by 28% (the median by which the solid metals' calculated surface energies exceed their liquids' measured surface tensions), and were 0.76 J/m² too high on average, most of all on nitrides, SiC and diamond, and their differences were worse than predicting none (1.04 against 0.54 J/m²). The dipole is unchecked. Where two metals' barriers were calculated to differ by 0.65 eV or more, the measured difference was typically a third of that, so a ranking of metals is the calculation's, and may not hold in real contacts. The 25 electron barriers that were calculated at 0.6 eV or less, with 1.5 eV or more for holes, were 0.5 eV too low on average. About a fifth of the library was added after this comparison: most of its magnets, ordered alloys and semimetals, every crystal of over 24 atoms, and those with Pr, Nd or a noble gas. Eleven electron barriers with those metals, seven of them Cr's, were then 0.77 eV off, or 0.43 without Cr on BN, which was 2.2 eV too low. Three more were stopped unfinished.", "properties": {"electron barrier": {"bar": "missed, with an error in a change of substrate of 0.63 eV, against a bar of 0.40 and 1.31 for predicting no change", "least_change_taken_as_resolved": "0.65 eV"}, "hole barrier": {"bar": "missed, with an error in a change of substrate of 0.80 eV, against a bar of 0.40 and 1.71 for predicting no change", "least_change_taken_as_resolved": "0.8 eV"}}, "failed": {"a barrier's change between two metals on one substrate": "an error of 0.44 eV, against a bar of 0.40 and 0.38 for predicting no change", "work of separation": "an error in a change of 1.04 J/m², against a bar of 0.45 and 0.54 for predicting no change"}}, "known_limit": "Against measurements of liquid metals on crystals with a gap, this method's works of separation did worse than predicting no change. They are those of ideal, clean faces, and can be many times the measured ones, above all on diamond, SiC and nitrides. Our DFT code often warns that a k-mesh, which is shifted off Γ, lacks the crystal's symmetry. For 107 bulk crystals with that warning, the HSE06 gaps were within 0.1 eV of VASP's. Its effect on the slabs is untested.", "warnings": ["Nothing tests how far the two crystals would react in time, or whether this interface could be grown. Other faces, endings or oxygen contents can give very different values."], "caution": "Some of these results are doubtful; see the notes after them.", "substrate": {"formula": "YNbO4", "space_group": "C2/c", "lattice_lengths_A": [7.042, 10.927, 5.073], "face": "(010)", "cells_in_the_ending": 1, "outer_planes_before_relaxing": "O₂, YNb at 1.0 Å, O₂ at 2.0 Å, O₂ at 2.7 Å", "on_the_relaxed_bare_face": "each element's outermost atom lies at a depth of 0.0 Å for O, 1.0 Å for Y and 1.1 Å for Nb", "hse06_gap_eV": 5.18, "r2scan_rvv10_gap_without_spin_orbit_coupling_eV": 4.1, "spin_orbit_coupling_included": true, "bare_ionisation_energy_eV": 8.47, "bare_electron_affinity_eV": 3.29}, "film": {"formula": "Ti2AlC", "space_group": "P6_3/mmc", "lattice_lengths_A": [3.052, 3.052, 13.682], "face": "(0001)", "cells_in_the_ending": 1, "outer_planes_before_relaxing": "Ti, C at 1.1 Å, Ti at 2.3 Å", "on_the_relaxed_bare_face": "each element's outermost atom lies at a depth of 0.0 Å for Ti, 1.1 Å for C and 4.6 Å for Al", "note": "The lattice lengths are the unstrained crystal's, and the bare levels the strained film's.", "bare_work_function_eV": 4.81}, "fit": "10 cells of Ti₂AlC(0001) on 3 of YNbO₄(010), with [1-100] along [101], in 80.2 Å² and 224 atoms; the film is strained by +3.6% and −4.0% in the plane and +0.3% along its normal", "values": {"electron_barrier_eV": 0.86, "hole_barrier_eV": 4.33, "work_of_separation_J_per_m2": 2.72, "shortest_distance_across_A": 2.02, "interface_dipole_eV": 0.66}, "standard_errors": {}, "definitions": {"electron_barrier_eV": "The substrate's conduction edge less the Fermi level.", "hole_barrier_eV": "The Fermi level less the substrate's valence edge.", "work_of_separation_J_per_m2": "The energy to part the interface into two relaxed slabs, with the film still strained.", "shortest_distance_across_A": "The shortest distance between an atom of the substrate and one of the film.", "interface_dipole_eV": "How far joining raises the film's levels against the substrate's, from where a common vacuum level puts them."}, "search": ["the learned potential PET-MAD, with D3's dispersion, relaxed 32 placings of 2 pairs of endings, and has a work of separation of 2.96 J/m² for this one", "YNbO₄ ends, before relaxing and in one cell of its face, in O₂, YNb at 1.0 Å, O₂ at 2.0 Å, O₂ at 2.7 Å", "Ti₂AlC ends, before relaxing and in one cell of its face, in Ti, C at 1.1 Å, Ti at 2.3 Å"], "other_endings": [], "bonding": "shortest distance across 2.02 Å (Ti–O, the film's atom first); contacts within 1.17 times their covalent radii and 0.7 Å of both atoms' shortest: Ti–O 22.4 per nm² at 2.02–2.53 Å, Ti–Nb 1.2 per nm² at 2.82 Å", "structure": {"cell_A": [[0.401, 5.27, 0.0], [-15.219, 0.0, 0.0], [0.0, 0.0, 48.0]], "symbols": "O O Y Nb O O O O Nb Y O O O O Y Nb O O O O Nb Y O O O O Y Nb O O O O Nb Y O O O O Y Nb O O O O Nb Y O O O O Y Nb O O O O Nb Y O O O O Y Nb O O O O Nb Y O O O O Y Nb O O O O Nb Y O O O O Y Nb O O O O Nb Y O O O O Y Nb O O O O Nb Y O O O O Y Nb O O O O Nb Y O O O O Y Nb O O O O Nb Y O O O O Y Nb O O O O Nb Y O O Al Ti C Ti Al Ti C Ti Al Ti C Ti Al Ti C Ti Al Ti C Ti Al Ti C Ti Al Ti C Ti Al Ti C Ti Al Ti C Ti Al Ti C Ti Al Ti C Ti Al Ti C Ti Al Ti C Ti Al Ti C Ti Al Ti C Ti Al Ti C Ti Al Ti C Ti Al Ti C Ti Al Ti C Ti Al Ti C Ti", "substrate_atoms": 144, "positions_from_the_learned_potential_A": [[-4.92, 4.18, 7.03], [-7.35, 1.1, 7.03], [-8.68, 2.64, 8.02], [-6.34, 0.0, 8.08], [-7.16, 4.0, 8.91], [-5.11, 1.26, 8.91], [-7.7, 1.31, 9.72], [-9.65, 3.96, 9.72], [-8.88, 0.0, 10.49], [-6.14, 2.64, 10.74], [-10.08, 0.84, 11.62], [-7.27, 4.43, 11.61], [-7.48, 1.79, 12.5], [-9.87, 3.48, 12.5], [-5.94, 5.27, 13.4], [-8.68, 2.64, 13.64], [-9.84, 1.34, 14.46], [-7.52, 3.93, 14.46], [-4.98, 3.93, 15.15], [-7.3, 1.34, 15.15], [-6.14, 2.64, 15.97], [-8.88, 0.0, 16.22], [-7.33, 3.48, 17.11], [-4.95, 1.79, 17.11], [-4.75, 4.43, 17.96], [-7.54, 0.84, 17.96], [-8.68, 2.64, 18.86], [-5.94, 5.27, 19.1], [-7.1, 3.97, 19.92], [-5.18, 1.3, 19.92], [-7.72, 1.3, 20.62], [-9.64, 3.97, 20.62], [-8.88, 0.0, 21.44], [-6.14, 2.64, 21.68], [-10.07, 0.84, 22.58], [-7.28, 4.43, 22.58], [-7.49, 1.81, 23.52], [-9.84, 3.46, 23.47], [-5.94, 5.23, 24.25], [-8.68, 2.65, 24.66], [-9.93, 1.39, 25.45], [-7.37, 3.88, 25.53], [-4.83, 3.84, 25.86], [-7.36, 1.41, 26.21], [-6.06, 2.66, 26.96], [-8.47, 5.25, 26.92], [-5.31, 4.37, 28.31], [-4.2, 1.72, 28.24], [0.15, 4.18, 7.03], [-2.28, 1.1, 7.03], [-3.6, 2.64, 8.02], [-1.27, 0.0, 8.08], [-2.09, 4.0, 8.91], [-0.04, 1.26, 8.91], [-2.63, 1.31, 9.72], [-4.57, 3.96, 9.72], [-3.8, 0.0, 10.49], [-1.07, 2.64, 10.74], [-5.01, 0.84, 11.62], [-2.2, 4.43, 11.61], [-2.41, 1.79, 12.5], [-4.8, 3.48, 12.5], [-0.87, 5.27, 13.4], [-3.6, 2.64, 13.64], [-4.76, 1.34, 14.46], [-2.44, 3.93, 14.46], [0.09, 3.93, 15.15], [-2.23, 1.34, 15.15], [-1.07, 2.64, 15.97], [-3.8, 0.0, 16.22], [-2.26, 3.48, 17.11], [0.13, 1.79, 17.11], [0.33, 4.43, 17.96], [-2.46, 0.84, 17.96], [-3.6, 2.64, 18.86], [-0.87, 5.27, 19.1], [-2.03, 3.97, 19.92], [-0.11, 1.3, 19.92], [-2.64, 1.3, 20.62], [-4.56, 3.97, 20.62], [-3.8, 0.0, 21.44], [-1.07, 2.64, 21.68], [-5.0, 0.84, 22.58], [-2.21, 4.43, 22.58], [-2.4, 1.81, 23.4], [-4.78, 3.47, 23.33], [-1.28, 0.05, 24.26], [-3.66, 2.61, 24.51], [-4.89, 1.35, 25.33], [-2.34, 3.88, 25.35], [0.14, 4.03, 26.04], [-2.35, 1.39, 26.01], [-1.17, 2.8, 26.73], [-3.52, 5.26, 26.82], [-2.13, 4.1, 28.14], [-0.83, 1.59, 28.31], [-9.99, 4.18, 7.03], [-12.43, 1.1, 7.03], [-13.75, 2.64, 8.02], [-11.41, 0.0, 8.08], [-12.23, 4.0, 8.91], [-10.19, 1.26, 8.91], [-12.78, 1.31, 9.72], [-14.72, 3.96, 9.72], [-13.95, 0.0, 10.49], [-11.21, 2.64, 10.74], [0.06, 0.84, 11.62], [-12.34, 4.43, 11.61], [-12.56, 1.79, 12.5], [-14.94, 3.48, 12.5], [-11.01, 5.27, 13.4], [-13.75, 2.64, 13.64], [-14.91, 1.34, 14.46], [-12.59, 3.93, 14.46], [-10.05, 3.93, 15.15], [-12.37, 1.34, 15.15], [-11.21, 2.64, 15.97], [-13.95, 0.0, 16.22], [-12.41, 3.48, 17.11], [-10.02, 1.79, 17.11], [-9.82, 4.43, 17.96], [-12.61, 0.84, 17.96], [-13.75, 2.64, 18.86], [-11.01, 5.27, 19.1], [-12.17, 3.97, 19.92], [-10.25, 1.3, 19.92], [-12.79, 1.3, 20.62], [-14.71, 3.97, 20.62], [-13.95, 0.0, 21.44], [-11.21, 2.64, 21.68], [-15.14, 0.84, 22.58], [-12.35, 4.43, 22.58], [-12.57, 1.8, 23.45], [-14.93, 3.46, 23.47], [-10.99, 5.26, 24.28], [-13.74, 2.64, 24.6], [-15.02, 1.48, 25.55], [-12.49, 3.86, 25.5], [-9.94, 3.9, 26.07], [-12.44, 1.33, 26.03], [-11.28, 2.65, 26.93], [-13.5, 5.26, 26.97], [-11.47, 4.34, 28.24], [-10.0, 1.66, 28.25], [-5.34, 4.35, 40.97], [-6.9, 3.47, 38.73], [-5.44, 2.59, 37.57], [-5.29, 4.34, 36.42], [-6.86, 3.46, 34.17], [-5.28, 4.36, 31.9], [-5.45, 2.6, 30.76], [-6.86, 3.56, 29.55], [-8.39, 4.35, 40.97], [-9.95, 3.47, 38.73], [-8.48, 2.59, 37.57], [-8.34, 4.34, 36.42], [-9.9, 3.46, 34.17], [-8.34, 4.37, 31.9], [-8.48, 2.65, 30.77], [-10.01, 3.44, 29.58], [-7.07, 1.72, 40.97], [-8.62, 0.84, 38.73], [-6.76, 5.23, 37.57], [-7.02, 1.71, 36.42], [-8.58, 0.83, 34.17], [-7.01, 1.75, 31.9], [-6.76, 5.27, 30.78], [-8.69, 0.94, 29.71], [-11.43, 4.35, 40.97], [-12.99, 3.47, 38.73], [-11.52, 2.59, 37.57], [-11.38, 4.34, 36.42], [-12.95, 3.46, 34.17], [-11.37, 4.35, 31.92], [-11.52, 2.58, 30.76], [-12.91, 3.5, 29.59], [-10.11, 1.72, 40.97], [-11.67, 0.84, 38.73], [-9.8, 5.23, 37.57], [-10.06, 1.71, 36.42], [-11.63, 0.83, 34.17], [-10.07, 1.72, 31.93], [-9.82, 5.23, 30.77], [-11.66, 0.78, 29.54], [-14.47, 4.35, 40.97], [-0.81, 3.47, 38.73], [-14.57, 2.59, 37.57], [-14.43, 4.34, 36.42], [-0.77, 3.46, 34.17], [-14.43, 4.33, 31.91], [-14.55, 2.6, 30.77], [-0.85, 3.39, 29.59], [-13.15, 1.72, 40.97], [-14.71, 0.84, 38.73], [-12.84, 5.23, 37.57], [-13.1, 1.71, 36.42], [-14.67, 0.83, 34.17], [-13.09, 1.71, 31.9], [-12.84, 5.23, 30.78], [-14.78, 0.86, 29.72], [-2.3, 4.35, 40.97], [-3.86, 3.47, 38.73], [-2.39, 2.59, 37.57], [-2.25, 4.34, 36.42], [-3.82, 3.46, 34.17], [-2.27, 4.31, 31.88], [-2.41, 2.55, 30.74], [-3.92, 3.39, 29.54], [-0.98, 1.72, 40.97], [-2.54, 0.84, 38.73], [-0.67, 5.23, 37.57], [-0.93, 1.71, 36.42], [-2.5, 0.83, 34.17], [-0.95, 1.68, 31.93], [-0.7, 5.19, 30.77], [-2.51, 0.8, 29.57], [-4.02, 1.72, 40.97], [-5.58, 0.84, 38.73], [-3.71, 5.23, 37.57], [-3.97, 1.71, 36.42], [-5.54, 0.83, 34.17], [-3.97, 1.69, 31.88], [-3.72, 5.2, 30.72], [-5.59, 0.81, 29.55]], "relaxed_positions_A": [[-4.92, 4.18, 7.03], [-7.35, 1.1, 7.03], [-8.68, 2.64, 8.02], [-6.34, 0.0, 8.08], [-7.16, 4.0, 8.91], [-5.11, 1.26, 8.91], [-7.7, 1.31, 9.72], [-9.65, 3.96, 9.72], [-8.88, 0.0, 10.49], [-6.14, 2.64, 10.74], [-10.08, 0.84, 11.62], [-7.27, 4.43, 11.61], [-7.48, 1.79, 12.5], [-9.87, 3.48, 12.5], [-5.94, 5.27, 13.4], [-8.68, 2.64, 13.64], [-9.84, 1.34, 14.46], [-7.52, 3.93, 14.46], [-4.98, 3.93, 15.15], [-7.3, 1.34, 15.15], [-6.14, 2.64, 15.97], [-8.88, 0.0, 16.22], [-7.33, 3.48, 17.11], [-4.95, 1.79, 17.11], [-4.75, 4.43, 17.96], [-7.54, 0.84, 17.96], [-8.68, 2.64, 18.86], [-5.94, 5.27, 19.1], [-7.1, 3.97, 19.92], [-5.18, 1.3, 19.92], [-7.72, 1.3, 20.62], [-9.64, 3.97, 20.62], [-8.88, 0.0, 21.44], [-6.14, 2.64, 21.68], [-10.07, 0.84, 22.58], [-7.28, 4.43, 22.58], [-7.44, 1.81, 23.53], [-9.84, 3.48, 23.44], [-5.92, 5.2, 24.29], [-8.69, 2.65, 24.63], [-9.67, 1.19, 25.31], [-7.35, 3.79, 25.55], [-4.82, 3.73, 25.92], [-7.06, 1.18, 26.35], [-6.12, 2.67, 27.07], [-8.43, 5.18, 26.95], [-5.37, 4.38, 28.37], [-4.44, 1.72, 28.21], [0.15, 4.18, 7.03], [-2.28, 1.1, 7.03], [-3.6, 2.64, 8.02], [-1.27, 0.0, 8.08], [-2.09, 4.0, 8.91], [-0.04, 1.26, 8.91], [-2.63, 1.31, 9.72], [-4.57, 3.96, 9.72], [-3.8, 0.0, 10.49], [-1.07, 2.64, 10.74], [-5.01, 0.84, 11.62], [-2.2, 4.43, 11.61], [-2.41, 1.79, 12.5], [-4.8, 3.48, 12.5], [-0.87, 5.27, 13.4], [-3.6, 2.64, 13.64], [-4.76, 1.34, 14.46], [-2.44, 3.93, 14.46], [0.09, 3.93, 15.15], [-2.23, 1.34, 15.15], [-1.07, 2.64, 15.97], [-3.8, 0.0, 16.22], [-2.26, 3.48, 17.11], [0.13, 1.79, 17.11], [0.33, 4.43, 17.96], [-2.46, 0.84, 17.96], [-3.6, 2.64, 18.86], [-0.87, 5.27, 19.1], [-2.03, 3.97, 19.92], [-0.11, 1.3, 19.92], [-2.64, 1.3, 20.62], [-4.56, 3.97, 20.62], [-3.8, 0.0, 21.44], [-1.07, 2.64, 21.68], [-5.0, 0.84, 22.58], [-2.21, 4.43, 22.58], [-2.35, 1.83, 23.4], [-4.76, 3.48, 23.33], [-1.29, 0.07, 24.32], [-3.62, 2.62, 24.54], [-4.67, 1.17, 25.12], [-2.32, 3.92, 25.39], [0.16, 4.07, 26.02], [-2.32, 1.45, 26.1], [-1.12, 2.87, 26.82], [-3.56, 5.26, 26.85], [-2.24, 4.1, 28.2], [-1.0, 1.55, 28.39], [-9.99, 4.18, 7.03], [-12.43, 1.1, 7.03], [-13.75, 2.64, 8.02], [-11.41, 0.0, 8.08], [-12.23, 4.0, 8.91], [-10.19, 1.26, 8.91], [-12.78, 1.31, 9.72], [-14.72, 3.96, 9.72], [-13.95, 0.0, 10.49], [-11.21, 2.64, 10.74], [0.06, 0.84, 11.62], [-12.34, 4.43, 11.61], [-12.56, 1.79, 12.5], [-14.94, 3.48, 12.5], [-11.01, 5.27, 13.4], [-13.75, 2.64, 13.64], [-14.91, 1.34, 14.46], [-12.59, 3.93, 14.46], [-10.05, 3.93, 15.15], [-12.37, 1.34, 15.15], [-11.21, 2.64, 15.97], [-13.95, 0.0, 16.22], [-12.41, 3.48, 17.11], [-10.02, 1.79, 17.11], [-9.82, 4.43, 17.96], [-12.61, 0.84, 17.96], [-13.75, 2.64, 18.86], [-11.01, 5.27, 19.1], [-12.17, 3.97, 19.92], [-10.25, 1.3, 19.92], [-12.79, 1.3, 20.62], [-14.71, 3.97, 20.62], [-13.95, 0.0, 21.44], [-11.21, 2.64, 21.68], [-15.14, 0.84, 22.58], [-12.35, 4.43, 22.58], [-12.56, 1.8, 23.46], [-14.91, 3.5, 23.44], [-10.97, 5.27, 24.33], [-13.74, 2.68, 24.6], [-14.96, 1.49, 25.53], [-12.48, 3.89, 25.48], [-9.92, 3.78, 26.11], [-12.3, 1.29, 26.06], [-11.4, 2.69, 27.07], [-13.47, 5.3, 26.96], [-11.51, 4.38, 28.29], [-10.11, 1.64, 28.29], [-5.4, 4.34, 41.02], [-6.96, 3.46, 38.78], [-5.49, 2.58, 37.62], [-5.35, 4.33, 36.47], [-6.92, 3.45, 34.21], [-5.39, 4.35, 31.96], [-5.54, 2.6, 30.8], [-6.96, 3.58, 29.61], [-8.44, 4.34, 41.02], [-10.0, 3.46, 38.78], [-8.54, 2.58, 37.62], [-8.4, 4.33, 36.47], [-9.96, 3.45, 34.21], [-8.44, 4.36, 31.96], [-8.57, 2.64, 30.81], [-10.07, 3.44, 29.63], [-7.12, 1.71, 41.02], [-8.68, 0.83, 38.78], [-6.81, 5.22, 37.62], [-7.07, 1.7, 36.47], [-8.64, 0.82, 34.21], [-7.1, 1.74, 31.95], [-6.86, 5.27, 30.83], [-8.8, 0.94, 29.74], [-11.49, 4.34, 41.02], [-13.05, 3.46, 38.78], [-11.58, 2.58, 37.62], [-11.44, 4.33, 36.47], [-13.0, 3.45, 34.21], [-11.48, 4.35, 31.96], [-11.62, 2.59, 30.79], [-13.03, 3.48, 29.61], [-10.17, 1.71, 41.02], [-11.72, 0.83, 38.78], [-9.86, 5.22, 37.62], [-10.12, 1.7, 36.47], [-11.68, 0.82, 34.21], [-10.18, 1.72, 31.98], [-9.91, 5.23, 30.82], [-11.75, 0.75, 29.58], [-14.53, 4.34, 41.02], [-0.87, 3.46, 38.78], [-14.62, 2.58, 37.62], [-14.48, 4.33, 36.47], [-0.83, 3.45, 34.21], [-14.52, 4.32, 31.95], [-14.65, 2.58, 30.8], [-0.95, 3.38, 29.63], [-13.21, 1.71, 41.02], [-14.77, 0.83, 38.78], [-12.9, 5.22, 37.62], [-13.16, 1.7, 36.47], [-14.73, 0.82, 34.21], [-13.19, 1.69, 31.94], [-12.94, 5.2, 30.81], [-14.87, 0.87, 29.73], [-2.36, 4.34, 41.02], [-3.91, 3.46, 38.78], [-2.45, 2.58, 37.62], [-2.31, 4.33, 36.47], [-3.87, 3.45, 34.21], [-2.36, 4.31, 31.94], [-2.5, 2.54, 30.78], [-4.02, 3.38, 29.6], [-1.03, 1.71, 41.02], [-2.59, 0.83, 38.78], [-0.73, 5.22, 37.62], [-0.99, 1.7, 36.47], [-2.55, 0.82, 34.21], [-1.04, 1.69, 31.99], [-0.78, 5.18, 30.81], [-2.56, 0.8, 29.63], [-4.08, 1.71, 41.02], [-5.64, 0.83, 38.78], [-3.77, 5.22, 37.62], [-4.03, 1.7, 36.47], [-5.6, 0.82, 34.21], [-4.07, 1.69, 31.92], [-3.81, 5.2, 30.75], [-5.7, 0.79, 29.6]], "largest_force_eV_per_A": 0.079}, "notes_on_the_results": {"warnings": ["The joined cell has rearranged, moving an atom of O in YNbO₄ by 2.2 Å, and another search could end elsewhere."]}, "run_times": ["structure search with the learned potential PET-MAD and D3 (224 atoms): 523 s on 16 vCPUs (Intel Xeon).", "r²SCAN+rVV10 potentials and edges of a bulk crystal in our DFT code (12 atoms): 5 s on 16 vCPUs (AMD EPYC).", "HSE06 band edges of a bulk crystal in our DFT code (12 atoms): 24 s on 16 vCPUs (Intel Xeon).", "r²SCAN+rVV10 relaxation of a slab in our DFT code, 3 runs (80 to 224 atoms): 92 to 1,461 s each on 16 vCPUs (AMD EPYC).", "r²SCAN+rVV10 single point of a slab in our DFT code, 3 runs (80 to 224 atoms): 48 to 407 s each on 16 vCPUs (AMD EPYC)."]}